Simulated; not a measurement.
{"material": "amorphous Ge₁₉As₁₄Se₃₄.₈Te₃₂.₂", "family": "chalcogenide glasses", "design": {"Ge": 19, "As": 14, "Sb": 0, "Si": 0, "Ga": 0, "chalcogens": {"Se": 52, "Te": 48}}, "nominal_atomic_percent": {"Ge": 19, "As": 14, "Se": 34.84, "Te": 32.16}, "method": "One small cell of this glass, which a learned potential quenched from the melt. r²SCAN-D3 in the DFT code relaxed the atoms without spin, in a cell whose volume the potential had set, and HSE06 was run on the result. A gap lies between a cell's highest filled and lowest empty levels at Γ. The gap without tail states leaves about four orbitals per hundred atoms out of each band. The formation energy is from the elements' crystals, with no correction. The quench is many orders of magnitude faster than any real melt's, and the glass has no hydrogen or pores, so a deposited film may be denser or lighter. This composition may crystallise or unmix when it is really melted. In tests r²SCAN-D3 lowered the potential's resting cells by 20 to 75 meV/atom, so the potential's structures are approximate.", "check_against_measurements": "None of these values has been checked against measurements.", "atoms_in_the_cell": {"As": 10, "Ge": 15, "Se": 27, "Te": 25}, "shows_crystalline_order": false, "formation_energy_ev_per_atom": -0.027, "r2scan_gap_ev": 0.821, "r2scan_gap_without_tail_states_ev": 1.263, "hse06_gap_ev": 1.26, "hse06_gap_without_tail_states_ev": 1.728, "relaxation": {"converged": true, "steps": 16, "energy_change_ev": -2.484, "largest_force_left_ev_per_angstrom": 0.048}, "structure_from_the_learned_potential": {"cubic_cell_side_angstrom": 13.663, "positions_angstrom": {"As": [[6.875, 8.959, 7.962], [7.175, 1.097, 2.721], [6.942, 11.423, 12.995], [12.558, 12.723, 10.825], [12.761, 10.089, 13.285], [7.847, 3.866, 7.798], [2.391, 2.734, 2.803], [2.925, 10.957, 0.339], [6.038, 10.693, 9.618], [8.158, 5.455, 3.423]], "Ge": [[4.435, 7.137, 9.808], [4.142, 8.283, 1.92], [8.764, 13.349, 1.391], [6.395, 1.438, 13.02], [10.346, 5.361, 5.821], [2.704, 9.472, 5.352], [10.215, 4.988, 11.087], [7.901, 2.164, 9.585], [12.004, 6.924, 0.249], [6.986, 2.409, 6.0], [1.809, 3.803, 8.362], [2.991, 1.848, 0.565], [3.425, 2.858, 5.887], [11.264, 6.951, 8.782], [4.182, 4.11, 11.004]], "Se": [[5.362, 3.705, 4.817], [10.537, 5.006, 3.476], [9.056, 6.487, 9.606], [8.689, 1.778, 4.445], [11.457, 8.951, 1.368], [4.216, 11.259, 5.878], [8.34, 11.016, 1.305], [9.636, 2.651, 11.14], [5.013, 7.497, 7.548], [11.794, 9.15, 9.352], [7.904, 10.264, 11.111], [12.798, 8.039, 11.964], [12.385, 5.354, 10.167], [6.142, 0.358, 6.872], [5.733, 1.832, 10.76], [4.712, 0.199, 0.532], [4.653, 10.601, 1.982], [10.164, 3.441, 7.224], [1.585, 9.04, 7.446], [11.042, 11.364, 12.122], [12.134, 6.67, 6.58], [0.746, 11.173, 10.609], [3.826, 2.517, 8.206], [1.676, 4.473, 6.084], [8.257, 13.574, 12.626], [6.04, 5.664, 10.724], [10.124, 5.523, 13.431]], "Te": [[6.544, 10.234, 5.651], [10.748, 10.311, 7.152], [3.694, 4.277, 13.609], [8.044, 7.843, 2.25], [8.13, 6.684, 5.786], [2.083, 5.91, 9.987], [0.069, 2.877, 11.711], [13.501, 3.165, 2.383], [0.352, 5.759, 1.475], [1.021, 0.627, 13.049], [9.77, 11.224, 4.438], [1.152, 12.087, 1.972], [7.417, 3.126, 1.025], [2.056, 8.402, 0.383], [0.634, 10.125, 3.908], [8.264, 13.549, 8.28], [6.025, 7.019, 0.633], [1.325, 11.478, 8.129], [11.705, 13.135, 4.216], [2.575, 0.809, 4.55], [3.771, 7.326, 4.292], [0.043, 2.008, 9.093], [11.503, 12.772, 8.251], [4.203, 9.422, 11.006], [11.251, 0.333, 1.642]]}}, "structure_relaxed_by_dft": {"cubic_cell_side_angstrom": 13.663, "positions_angstrom": {"As": [[6.903, 8.862, 8.019], [7.136, 0.78, 2.964], [7.129, 11.441, 12.851], [13.048, 12.668, 10.397], [13.241, 10.084, 13.027], [7.51, 3.851, 7.858], [2.16, 2.723, 2.817], [2.928, 10.914, 0.446], [6.12, 10.603, 9.684], [8.077, 5.551, 3.249]], "Ge": [[4.369, 7.096, 9.958], [4.506, 8.313, 1.814], [8.987, 12.819, 2.199], [6.571, 1.295, 13.132], [9.917, 5.365, 5.944], [2.938, 9.301, 5.163], [10.091, 5.03, 11.032], [7.789, 2.147, 9.674], [12.202, 6.997, 0.023], [6.732, 2.262, 6.096], [1.912, 4.149, 8.452], [3.122, 1.868, 0.711], [3.228, 2.93, 5.938], [10.902, 7.172, 8.853], [3.945, 3.922, 11.304]], "Se": [[5.147, 3.292, 4.584], [10.405, 4.971, 3.669], [8.752, 6.514, 9.7], [8.571, 1.694, 4.688], [11.877, 9.111, 1.117], [4.223, 11.066, 6.171], [8.686, 10.794, 0.891], [9.516, 2.708, 11.261], [4.932, 7.522, 7.706], [11.371, 9.344, 9.562], [8.058, 10.143, 11.073], [13.035, 8.007, 11.707], [12.139, 5.431, 9.898], [5.845, 0.323, 7.189], [5.692, 1.833, 10.977], [4.828, 0.13, 0.629], [4.646, 10.668, 2.126], [9.864, 3.475, 7.409], [1.369, 8.515, 6.83], [11.618, 11.596, 12.055], [11.411, 7.093, 6.547], [1.105, 11.106, 9.807], [3.885, 2.812, 8.248], [1.729, 4.795, 6.15], [8.379, 13.512, 12.635], [5.78, 5.564, 11.044], [10.353, 5.478, 13.385]], "Te": [[6.624, 10.326, 5.848], [10.545, 10.508, 7.356], [3.968, 4.251, 0.283], [8.317, 8.024, 2.444], [7.5, 6.198, 5.733], [1.917, 6.185, 10.094], [13.608, 2.71, 11.87], [13.389, 3.156, 1.911], [0.194, 5.929, 1.772], [1.716, 0.709, 12.519], [10.184, 11.472, 4.154], [1.065, 12.014, 1.956], [7.623, 2.755, 1.31], [2.321, 8.301, 0.398], [0.748, 10.126, 3.947], [8.056, 13.491, 8.409], [6.563, 7.471, 0.443], [0.816, 11.001, 7.173], [11.992, 13.593, 4.052], [1.956, 0.954, 4.737], [4.169, 7.214, 4.14], [0.138, 2.322, 9.153], [11.335, 13.005, 8.356], [4.217, 9.445, 11.042], [11.158, 0.379, 1.422]]}}, "run_times": ["a learned potential's quench at 0.5 K/ps in LAMMPS, 4 melts to a run, 4 runs (399 to 401 atoms): 6,131 to 7,437 s each on 4 vCPUs (AMD EPYC).", "a learned potential's quench of 6 small cells in LAMMPS (81 atoms): 298 s on 4 vCPUs (AMD EPYC).", "r²SCAN-D3 relaxation, 6 runs (77 to 81 atoms): 130 to 451 s each on 16 vCPUs (AMD EPYC, Intel Xeon).", "r²SCAN-D3 single point, 6 runs (77 to 81 atoms): 10 to 27 s each on 16 vCPUs (AMD EPYC, Intel Xeon).", "HSE06 single point, 6 runs (77 to 81 atoms): 28 to 86 s each on 16 vCPUs (AMD EPYC, Intel Xeon)."]}